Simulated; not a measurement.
{"material": "Pnma Sr₂Ge(001) on Fd-3m C(100)", "family": "junctions of semiconductors and insulators", "design": {"substrate": "C", "film": "Sr2Ge", "fit": 1}, "method": "One abrupt interface between two stoichiometric slabs in vacuum, at 0 K, with the film strained to the substrate. Indices are on the axes of each space group's standard setting. Each crystal was relaxed beforehand in r²SCAN+rVV10 in VASP. The learned potential PET-MAD ranked its faces and endings, and with D3 chose the arrangement, and but for magnetic metals and some other magnets set the film's thinning and inner displacements and each slab's far face, which DFT holds as they are. r²SCAN+rVV10 in our DFT code (PAW, 480 eV, dipole correction) relaxed up to 6 Å on each side of the interface, and the same atoms of each slab alone, for up to three pairs of endings. The values are those of the pair with the highest work of separation less the cost of its two cuts, which is the potential's less what the bare slabs gain in DFT. A further search with PET-MAD and D3 then tried the film's other turns and mirror images, with the endings that had ranked first. The best placing of each was relaxed in the same way. They're ranked against single points of the first search's leading pair on that build. Another orientation is ranked by its joined cell's energy, as far as that holds with and without the change in the bare film's. A lead of under 0.05 J/m² counts as a tie, or under 0.2 where a cell has rearranged. Band edges are those of the unstrained bulk crystals in HSE06, plus any spin–orbit shift, lined up by the atoms' potentials in each slab's middle, and followed to the interface along any field there. The spin–orbit shifts of Sr₂Ge are from r²SCAN in VASP.", "check_against_measurements": {"summary": "The valence offsets were compared with published measurements on 103 pairs, whatever face was measured, and the conduction offsets on 40, many of them derived from measured gaps. They were 0.91 and 0.93 eV off (root mean square). Half of the valence offsets were within 0.38 eV, but 19 missed by over 1 eV, and the worst by 3.9 eV. Sorted afterwards, those with a face that is said to be made neutral by a partly filled plane, or with a warning of a field, did no better than predicting no change, and those with a gap of over 6 eV were about 1.2 eV off. The work and the dipole are unchecked. About a fifth of the library was added after this comparison: most of its magnets, ordered alloys and semimetals, every crystal of over 24 atoms, and those with Pr, Nd or a noble gas.", "properties": {"valence offset": {"bar": "missed, with a mean error in a change of 0.92 eV, against a bar of 0.35 and 1.76 for predicting no change", "least_change_taken_as_resolved": "0.95 eV"}, "conduction offset": {"bar": "missed, with a mean error in a change of 0.70 eV, against a bar of 0.35 and 1.42 for predicting no change", "least_change_taken_as_resolved": "0.95 eV"}}}, "known_limit": "Our DFT code often warns that a k-mesh, which is shifted off Γ, lacks the crystal's symmetry. For 107 bulk crystals with that warning, the HSE06 gaps were within 0.1 eV of VASP's. Its effect on the slabs is untested.", "warnings": ["Nothing tests how far the two crystals would react in time, or whether this interface could be grown. Other faces, endings or oxygen contents can give very different values."], "caution": "Some of these results are doubtful; see the notes after them.", "substrate": {"formula": "C", "space_group": "Fd-3m", "lattice_lengths_A": [3.559, 3.559, 3.559], "face": "(100)", "cells_in_the_ending": 1, "outer_planes_before_relaxing": "C, C at 0.9 Å, C at 1.8 Å, C at 2.7 Å", "hse06_gap_eV": 5.3, "r2scan_rvv10_gap_without_spin_orbit_coupling_eV": 4.34, "spin_orbit_coupling_included": false, "bare_ionisation_energy_eV": null, "bare_electron_affinity_eV": null}, "film": {"formula": "Sr2Ge", "space_group": "Pnma", "lattice_lengths_A": [8.11, 5.14, 9.569], "face": "(001)", "cells_in_the_ending": 1, "outer_planes_before_relaxing": "Sr, SrGe at 0.8 Å, SrGe at 2.5 Å", "on_the_relaxed_bare_face": "each element's outermost atom lies at a depth of 0.0 Å for Sr and 0.8 Å for Ge", "note": "The lattice lengths are the unstrained crystal's, and the bare levels the strained film's.", "hse06_gap_eV": 0.78, "r2scan_rvv10_gap_without_spin_orbit_coupling_eV": 0.64, "spin_orbit_coupling_included": true, "bare_ionisation_energy_eV": null, "bare_electron_affinity_eV": null}, "fit": "2 cells of Sr₂Ge(001) on 13 of C(100), with [100] along [01-2], in 82.3 Å² and 294 atoms; the film is strained by +3.5% and −4.6% in the plane and +0.4% along its normal", "values": {"valence_offset_eV": null, "conduction_offset_eV": null, "work_of_separation_J_per_m2": null, "shortest_distance_across_A": 2.05, "interface_dipole_eV": null, "alignment": null}, "standard_errors": {"work_of_separation_J_per_m2": null, "valence_offset_eV": null, "conduction_offset_eV": null, "interface_dipole_eV": null, "shortest_distance_across_A": 0.01}, "definitions": {"valence_offset_eV": "The film's valence edge less the substrate's.", "conduction_offset_eV": "The film's conduction edge less the substrate's.", "work_of_separation_J_per_m2": "The energy to part the interface into two relaxed slabs, with the film still strained.", "shortest_distance_across_A": "The shortest distance between an atom of the substrate and one of the film.", "interface_dipole_eV": "How far joining raises the film's levels against the substrate's, from where a common vacuum level puts them.", "standard_errors": "Rough allowances for tied endings, a field in a slab, charge in r²SCAN's bands or a semimetal's gap on the k-mesh. They aren't statistical, and leave out the method's own error."}, "search": ["C ends, before relaxing and in one cell of its face, in C, C at 0.9 Å, C at 1.8 Å, C at 2.7 Å", "Sr₂Ge ends, before relaxing and in one cell of its face, in Sr, SrGe at 0.8 Å, SrGe at 2.5 Å", "the far face of C, away from the interface, is capped with hydrogen, which the count of atoms includes"], "other_endings": null, "bonding": "shortest distance across 2.05 Å (Ge–C, the film's atom first); contacts within 1.17 times their covalent radii and 0.7 Å of both atoms' shortest: Ge–C 4.9 per nm² at 2.05–2.12 Å, Sr–C 25.5 per nm² at 2.49–3.12 Å", "structure": {"cell_A": [[2.516, 7.549, 0.0], [-10.066, 2.516, 0.0], [0.0, 0.0, 51.84]], "symbols": "C C C C C C C C C C C C C C C C H H C C C C C C C C C C C C C C C C H H C C C C C C C C C C C C C C C C H H C C C C C C C C C C C C C C C C H H C C C C C C C C C C C C C C C C H H C C C C C C C C C C C C C C C C H H C C C C C C C C C C C C C C C C H H C C C C C C C C C C C C C C C C H H C C C C C C C C C C C C C C C C H H C C C C C C C C C C C C C C C C H H C C C C C C C C C C C C C C C C H H C C C C C C C C C C C C C C C C H H C C C C C C C C C C C C C C C C H H Sr Ge Sr Sr Ge Sr Sr Ge Sr Sr Ge Sr Sr Ge Sr Sr Ge Sr Sr Ge Sr Sr Ge Sr Sr Ge Sr Sr Ge Sr Sr Ge Sr Sr Ge Sr Sr Ge Sr Sr Ge Sr Sr Ge Sr Sr Ge Sr Sr Ge Sr Sr Ge Sr Sr Ge Sr Sr Ge Sr", "substrate_atoms": 234, "positions_from_the_learned_potential_A": [[-7.4, 3.78, 7.82], [-7.55, 2.52, 8.66], [-6.29, 2.52, 9.56], [-6.29, 3.77, 10.44], [-7.55, 3.77, 11.33], [-7.55, 2.52, 12.22], [-6.29, 2.52, 13.11], [-6.29, 3.77, 13.99], [-7.55, 3.77, 14.88], [-7.55, 2.52, 15.77], [-6.29, 2.52, 16.66], [-6.28, 3.78, 17.55], [-7.55, 3.78, 18.39], [-7.55, 2.52, 19.22], [-6.4, 2.53, 20.25], [-6.8, 3.76, 21.06], [-7.8, 3.78, 6.81], [-6.39, 3.77, 7.57], [-7.4, 6.29, 7.82], [-7.55, 5.03, 8.66], [-6.29, 5.03, 9.56], [-6.29, 6.29, 10.44], [-7.55, 6.29, 11.33], [-7.55, 5.03, 12.22], [-6.29, 5.03, 13.11], [-6.29, 6.29, 13.99], [-7.55, 6.29, 14.88], [-7.55, 5.03, 15.77], [-6.29, 5.03, 16.66], [-6.29, 6.28, 17.55], [-7.55, 6.32, 18.43], [-7.56, 5.05, 19.25], [-6.4, 5.02, 20.26], [-6.76, 6.34, 21.03], [-7.8, 6.29, 6.81], [-6.39, 6.29, 7.57], [-7.4, 8.81, 7.82], [-7.55, 7.55, 8.66], [-6.29, 7.55, 9.56], [-6.29, 8.81, 10.44], [-7.55, 8.81, 11.33], [-7.55, 7.55, 12.22], [-6.29, 7.55, 13.11], [-6.29, 8.81, 13.99], [-7.55, 8.81, 14.88], [-7.55, 7.55, 15.77], [-6.29, 7.55, 16.66], [-6.29, 8.81, 17.55], [-7.55, 8.84, 18.45], [-7.55, 7.65, 19.32], [-6.29, 7.56, 20.23], [-5.77, 8.79, 20.93], [-7.8, 8.81, 6.81], [-6.39, 8.8, 7.57], [-4.88, 3.78, 7.82], [-5.04, 2.52, 8.66], [-3.78, 2.52, 9.56], [-3.77, 3.77, 10.44], [-5.03, 3.77, 11.33], [-5.03, 2.52, 12.22], [-3.77, 2.52, 13.11], [-3.77, 3.77, 13.99], [-5.03, 3.77, 14.88], [-5.03, 2.52, 15.77], [-3.77, 2.52, 16.66], [-3.78, 3.78, 17.57], [-5.04, 3.77, 18.51], [-5.04, 2.51, 19.43], [-3.69, 2.52, 20.24], [-3.27, 3.77, 21.05], [-5.28, 3.78, 6.81], [-3.88, 3.77, 7.57], [-4.88, 6.29, 7.82], [-5.04, 5.03, 8.66], [-3.78, 5.03, 9.56], [-3.77, 6.29, 10.44], [-5.03, 6.29, 11.33], [-5.03, 5.03, 12.22], [-3.77, 5.03, 13.11], [-3.77, 6.29, 13.99], [-5.03, 6.29, 14.88], [-5.03, 5.03, 15.77], [-3.77, 5.03, 16.66], [-3.77, 6.29, 17.56], [-5.03, 6.25, 18.46], [-5.04, 5.01, 19.43], [-3.7, 5.06, 20.32], [-3.66, 6.31, 21.19], [-5.28, 6.29, 6.81], [-3.88, 6.29, 7.57], [-4.88, 8.81, 7.82], [-5.04, 7.55, 8.66], [-3.78, 7.55, 9.56], [-3.77, 8.81, 10.44], [-5.03, 8.81, 11.33], [-5.03, 7.55, 12.22], [-3.77, 7.55, 13.11], [-3.77, 8.81, 13.99], [-5.03, 8.81, 14.88], [-5.03, 7.55, 15.77], [-3.77, 7.55, 16.66], [-3.78, 8.8, 17.57], [-5.04, 8.78, 18.43], [-5.04, 7.45, 19.31], [-3.82, 7.52, 20.3], [-4.34, 8.8, 20.95], [-5.28, 8.81, 6.81], [-3.88, 8.8, 7.57], [-2.37, 3.78, 7.82], [-2.52, 2.52, 8.66], [-1.26, 2.52, 9.56], [-1.26, 3.77, 10.44], [-2.52, 3.77, 11.33], [-2.52, 2.52, 12.22], [-1.26, 2.52, 13.11], [-1.26, 3.77, 13.99], [-2.52, 3.77, 14.88], [-2.52, 2.52, 15.77], [-1.26, 2.52, 16.66], [-1.25, 3.77, 17.55], [-2.51, 3.81, 18.41], [-2.52, 2.53, 19.21], [-1.37, 2.52, 20.22], [-1.75, 3.78, 20.99], [-2.76, 3.78, 6.81], [-1.36, 3.77, 7.57], [-2.37, 6.29, 7.82], [-2.52, 5.03, 8.66], [-1.26, 5.03, 9.56], [-1.26, 6.29, 10.44], [-2.52, 6.29, 11.33], [-2.52, 5.03, 12.22], [-1.26, 5.03, 13.11], [-1.26, 6.29, 13.99], [-2.52, 6.29, 14.88], [-2.52, 5.03, 15.77], [-1.26, 5.03, 16.66], [-1.26, 6.29, 17.54], [-2.52, 6.32, 18.45], [-2.49, 5.11, 19.3], [-1.25, 5.02, 20.21], [-0.83, 6.27, 21.04], [-2.76, 6.29, 6.81], [-1.36, 6.29, 7.57], [-4.88, 1.26, 7.82], [-2.52, 7.55, 8.66], [-1.26, 7.55, 9.56], [-3.77, 1.26, 10.44], [-2.52, 8.81, 11.33], [-2.52, 7.55, 12.22], [-1.26, 7.55, 13.11], [-3.77, 1.26, 13.99], [-5.03, 1.26, 14.88], [-2.52, 7.55, 15.77], [-1.26, 7.55, 16.66], [-3.78, 1.26, 17.55], [-5.03, 1.27, 18.49], [-2.5, 7.58, 19.39], [-1.16, 7.54, 20.2], [-3.27, 1.24, 20.92], [-2.76, 8.81, 6.81], [-3.88, 1.26, 7.57], [0.15, 1.26, 7.82], [2.51, 7.55, 8.66], [-8.81, 2.52, 9.56], [-8.81, 3.77, 10.44], [-0.0, 1.26, 11.33], [0.0, 0.0, 12.22], [-8.81, 2.52, 13.11], [-8.81, 3.77, 13.99], [-0.0, 1.26, 14.88], [0.0, 0.0, 15.77], [-8.81, 2.52, 16.66], [-8.82, 3.78, 17.55], [-0.01, 1.26, 18.51], [-0.01, 0.01, 19.43], [-8.72, 2.54, 20.24], [-8.37, 3.78, 21.06], [-0.25, 1.26, 6.81], [-8.91, 3.77, 7.57], [0.15, 3.78, 7.82], [-0.01, 2.52, 8.66], [-8.81, 5.03, 9.56], [-8.81, 6.29, 10.44], [-0.0, 3.77, 11.33], [-0.0, 2.52, 12.22], [-8.81, 5.03, 13.11], [1.26, 3.77, 13.99], [-0.0, 3.77, 14.88], [-0.0, 2.52, 15.77], [-8.81, 5.03, 16.66], [-8.8, 6.29, 17.55], [0.01, 3.74, 18.45], [-0.0, 2.51, 19.42], [-8.72, 5.02, 20.26], [-8.32, 6.33, 21.02], [-0.25, 3.78, 6.81], [1.15, 3.77, 7.57], [0.15, 6.29, 7.82], [-0.01, 5.03, 8.66], [1.26, 5.03, 9.56], [1.26, 6.29, 10.44], [-0.0, 6.29, 11.33], [-0.0, 5.03, 12.22], [1.26, 5.03, 13.11], [1.26, 6.29, 13.99], [-0.0, 6.29, 14.88], [-0.0, 5.03, 15.77], [1.26, 5.03, 16.66], [1.26, 6.29, 17.55], [0.01, 6.26, 18.41], [0.01, 4.94, 19.32], [1.26, 5.06, 20.25], [0.8, 6.28, 21.06], [-0.25, 6.29, 6.81], [1.15, 6.29, 7.57], [-2.37, 1.26, 7.82], [-0.01, 7.55, 8.66], [1.26, 7.55, 9.56], [-1.26, 1.26, 10.44], [-2.52, 1.26, 11.33], [-0.0, 7.55, 12.22], [1.26, 7.55, 13.11], [-1.26, 1.26, 13.99], [-2.52, 1.26, 14.88], [-0.0, 7.55, 15.77], [1.26, 7.55, 16.66], [-1.25, 1.26, 17.55], [-2.51, 1.25, 18.38], [0.0, 7.52, 19.21], [1.15, 7.53, 20.26], [-1.81, 1.25, 20.99], [-2.76, 1.26, 6.81], [-1.36, 1.26, 7.57], [-2.69, 3.74, 45.03], [-0.65, 1.58, 44.21], [0.87, 6.22, 44.37], [-3.47, 1.35, 42.59], [-2.0, 5.91, 42.56], [-0.06, 3.38, 41.75], [1.17, 7.08, 40.31], [-3.19, 2.2, 39.58], [-2.17, 5.23, 39.38], [-0.42, 2.28, 37.85], [0.59, 5.31, 37.65], [-1.25, 7.97, 36.93], [-2.51, 4.2, 35.5], [-0.67, 1.54, 34.78], [0.84, 6.06, 34.58], [-3.43, 1.46, 33.05], [-1.93, 5.97, 32.84], [-0.09, 3.31, 32.12], [1.17, 7.08, 30.7], [-3.19, 2.2, 29.98], [-2.17, 5.23, 29.77], [-0.42, 2.28, 28.24], [0.59, 5.31, 28.04], [-1.02, 7.97, 27.25], [-2.35, 4.25, 26.01], [-0.8, 1.39, 25.33], [0.69, 6.39, 23.72], [-3.58, 1.86, 23.39], [-2.22, 6.38, 22.56], [-0.1, 2.71, 22.65], [-7.72, 5.0, 45.03], [-5.69, 2.84, 44.21], [-4.16, 7.47, 44.37], [-8.51, 2.61, 42.59], [-7.03, 7.17, 42.56], [-5.09, 4.64, 41.75], [-3.86, 8.34, 40.31], [-8.22, 3.46, 39.58], [-7.21, 6.49, 39.38], [-5.46, 3.54, 37.85], [-4.44, 6.57, 37.65], [-6.29, 9.23, 36.93], [-7.54, 5.46, 35.5], [-5.7, 2.8, 34.78], [-4.2, 7.32, 34.58], [-8.47, 2.71, 33.05], [-6.96, 7.23, 32.84], [-5.12, 4.57, 32.12], [-3.86, 8.34, 30.7], [-8.22, 3.46, 29.98], [-7.21, 6.49, 29.77], [-5.46, 3.54, 28.24], [-4.44, 6.57, 28.04], [-6.45, 9.23, 27.25], [-7.74, 5.49, 25.91], [-5.76, 2.8, 25.32], [-4.06, 7.37, 24.94], [-8.19, 2.53, 23.3], [-7.38, 6.69, 22.97], [-5.13, 4.75, 22.75]], "relaxed_positions_A": [[-7.4, 3.78, 7.82], [-7.55, 2.52, 8.66], [-6.29, 2.52, 9.56], [-6.29, 3.77, 10.44], [-7.55, 3.77, 11.33], [-7.55, 2.52, 12.22], [-6.29, 2.52, 13.11], [-6.29, 3.77, 13.99], [-7.55, 3.77, 14.88], [-7.55, 2.52, 15.77], [-6.29, 2.52, 16.66], [-6.28, 3.78, 17.56], [-7.55, 3.79, 18.4], [-7.56, 2.53, 19.24], [-6.39, 2.54, 20.27], [-6.75, 3.78, 21.11], [-7.8, 3.78, 6.81], [-6.39, 3.77, 7.57], [-7.4, 6.29, 7.82], [-7.55, 5.03, 8.66], [-6.29, 5.03, 9.56], [-6.29, 6.29, 10.44], [-7.55, 6.29, 11.33], [-7.55, 5.03, 12.22], [-6.29, 5.03, 13.11], [-6.29, 6.29, 13.99], [-7.55, 6.29, 14.88], [-7.55, 5.03, 15.77], [-6.29, 5.03, 16.66], [-6.29, 6.29, 17.55], [-7.55, 6.32, 18.43], [-7.55, 5.05, 19.26], [-6.39, 5.03, 20.27], [-6.76, 6.33, 21.03], [-7.8, 6.29, 6.81], [-6.39, 6.29, 7.57], [-7.4, 8.81, 7.82], [-7.55, 7.55, 8.66], [-6.29, 7.55, 9.56], [-6.29, 8.81, 10.44], [-7.55, 8.81, 11.33], [-7.55, 7.55, 12.22], [-6.29, 7.55, 13.11], [-6.29, 8.81, 13.99], [-7.55, 8.81, 14.88], [-7.55, 7.55, 15.77], [-6.29, 7.55, 16.66], [-6.29, 8.81, 17.55], [-7.55, 8.85, 18.45], [-7.56, 7.64, 19.33], [-6.3, 7.55, 20.23], [-5.75, 8.79, 20.91], [-7.8, 8.81, 6.81], [-6.39, 8.8, 7.57], [-4.88, 3.78, 7.82], [-5.04, 2.52, 8.66], [-3.78, 2.52, 9.56], [-3.77, 3.77, 10.44], [-5.03, 3.77, 11.33], [-5.03, 2.52, 12.22], [-3.77, 2.52, 13.11], [-3.77, 3.77, 13.99], [-5.03, 3.77, 14.88], [-5.03, 2.52, 15.77], [-3.77, 2.52, 16.66], [-3.78, 3.78, 17.57], [-5.03, 3.77, 18.52], [-5.04, 2.52, 19.46], [-3.7, 2.51, 20.28], [-3.24, 3.79, 21.02], [-5.28, 3.78, 6.81], [-3.88, 3.77, 7.57], [-4.88, 6.29, 7.82], [-5.04, 5.03, 8.66], [-3.78, 5.03, 9.56], [-3.77, 6.29, 10.44], [-5.03, 6.29, 11.33], [-5.03, 5.03, 12.22], [-3.77, 5.03, 13.11], [-3.77, 6.29, 13.99], [-5.03, 6.29, 14.88], [-5.03, 5.03, 15.77], [-3.77, 5.03, 16.66], [-3.77, 6.29, 17.56], [-5.04, 6.25, 18.45], [-5.04, 5.02, 19.43], [-3.7, 5.07, 20.31], [-3.68, 6.34, 21.14], [-5.28, 6.29, 6.81], [-3.88, 6.29, 7.57], [-4.88, 8.81, 7.82], [-5.04, 7.55, 8.66], [-3.78, 7.55, 9.56], [-3.77, 8.81, 10.44], [-5.03, 8.81, 11.33], [-5.03, 7.55, 12.22], [-3.77, 7.55, 13.11], [-3.77, 8.81, 13.99], [-5.03, 8.81, 14.88], [-5.03, 7.55, 15.77], [-3.77, 7.55, 16.66], [-3.77, 8.8, 17.56], [-5.04, 8.79, 18.42], [-5.05, 7.46, 19.29], [-3.82, 7.53, 20.27], [-4.34, 8.79, 20.92], [-5.28, 8.81, 6.81], [-3.88, 8.8, 7.57], [-2.37, 3.78, 7.82], [-2.52, 2.52, 8.66], [-1.26, 2.52, 9.56], [-1.26, 3.77, 10.44], [-2.52, 3.77, 11.33], [-2.52, 2.52, 12.22], [-1.26, 2.52, 13.11], [-1.26, 3.77, 13.99], [-2.52, 3.77, 14.88], [-2.52, 2.52, 15.77], [-1.26, 2.52, 16.66], [-1.25, 3.77, 17.55], [-2.52, 3.79, 18.42], [-2.51, 2.52, 19.25], [-1.36, 2.51, 20.25], [-1.73, 3.79, 21.01], [-2.76, 3.78, 6.81], [-1.36, 3.77, 7.57], [-2.37, 6.29, 7.82], [-2.52, 5.03, 8.66], [-1.26, 5.03, 9.56], [-1.26, 6.29, 10.44], [-2.52, 6.29, 11.33], [-2.52, 5.03, 12.22], [-1.26, 5.03, 13.11], [-1.26, 6.29, 13.99], [-2.52, 6.29, 14.88], [-2.52, 5.03, 15.77], [-1.26, 5.03, 16.66], [-1.25, 6.29, 17.54], [-2.51, 6.32, 18.45], [-2.49, 5.1, 19.31], [-1.24, 5.02, 20.23], [-0.83, 6.28, 21.02], [-2.76, 6.29, 6.81], [-1.36, 6.29, 7.57], [-4.88, 1.26, 7.82], [-2.52, 7.55, 8.66], [-1.26, 7.55, 9.56], [-3.77, 1.26, 10.44], [-2.52, 8.81, 11.33], [-2.52, 7.55, 12.22], [-1.26, 7.55, 13.11], [-3.77, 1.26, 13.99], [-5.03, 1.26, 14.88], [-2.52, 7.55, 15.77], [-1.26, 7.55, 16.66], [-3.78, 1.26, 17.55], [-5.03, 1.27, 18.5], [-2.5, 7.57, 19.38], [-1.15, 7.53, 20.18], [-3.28, 1.21, 20.95], [-2.76, 8.81, 6.81], [-3.88, 1.26, 7.57], [0.15, 1.26, 7.82], [2.51, 7.55, 8.66], [-8.81, 2.52, 9.56], [-8.81, 3.77, 10.44], [-0.0, 1.26, 11.33], [0.0, 0.0, 12.22], [-8.81, 2.52, 13.11], [-8.81, 3.77, 13.99], [0.0, 1.26, 14.88], [0.0, 0.0, 15.77], [-8.81, 2.52, 16.66], [-8.82, 3.78, 17.56], [0.0, 1.26, 18.51], [-0.01, 0.01, 19.44], [-8.74, 2.54, 20.26], [-8.39, 3.79, 21.08], [-0.25, 1.26, 6.81], [-8.91, 3.77, 7.57], [0.15, 3.78, 7.82], [-0.01, 2.52, 8.66], [-8.81, 5.03, 9.56], [-8.81, 6.29, 10.44], [-0.0, 3.77, 11.33], [0.0, 2.52, 12.22], [-8.81, 5.03, 13.11], [1.26, 3.77, 13.99], [0.0, 3.77, 14.88], [0.0, 2.52, 15.77], [-8.81, 5.03, 16.66], [-8.81, 6.29, 17.55], [0.0, 3.74, 18.46], [-0.0, 2.51, 19.43], [-8.72, 5.03, 20.26], [-8.33, 6.34, 21.02], [-0.25, 3.78, 6.81], [1.15, 3.77, 7.57], [0.15, 6.29, 7.82], [-0.01, 5.03, 8.66], [1.26, 5.03, 9.56], [1.26, 6.29, 10.44], [-0.0, 6.29, 11.33], [0.0, 5.03, 12.22], [1.26, 5.03, 13.11], [1.26, 6.29, 13.99], [0.0, 6.29, 14.88], [0.0, 5.03, 15.77], [1.26, 5.03, 16.66], [1.26, 6.29, 17.54], [0.01, 6.26, 18.41], [0.01, 4.95, 19.33], [1.25, 5.05, 20.24], [0.83, 6.27, 21.05], [-0.25, 6.29, 6.81], [1.15, 6.29, 7.57], [-2.37, 1.26, 7.82], [-0.01, 7.55, 8.66], [1.26, 7.55, 9.56], [-1.26, 1.26, 10.44], [-2.52, 1.26, 11.33], [0.0, 7.55, 12.22], [1.26, 7.55, 13.11], [-1.26, 1.26, 13.99], [-2.52, 1.26, 14.88], [0.0, 7.55, 15.77], [1.26, 7.55, 16.66], [-1.25, 1.26, 17.55], [-2.52, 1.26, 18.39], [0.02, 7.53, 19.22], [1.16, 7.53, 20.26], [-1.77, 1.23, 21.04], [-2.76, 1.26, 6.81], [-1.36, 1.26, 7.57], [-2.55, 3.92, 45.18], [-0.51, 1.76, 44.36], [1.02, 6.4, 44.52], [-3.33, 1.53, 42.74], [-1.86, 6.09, 42.71], [0.08, 3.56, 41.9], [1.31, 7.26, 40.46], [-3.04, 2.38, 39.73], [-2.03, 5.41, 39.53], [-0.28, 2.46, 38.0], [0.74, 5.49, 37.8], [-1.11, 8.15, 37.08], [-2.37, 4.38, 35.65], [-0.52, 1.72, 34.93], [0.98, 6.24, 34.73], [-3.29, 1.64, 33.2], [-1.78, 6.15, 32.99], [0.06, 3.49, 32.27], [1.31, 7.26, 30.85], [-3.04, 2.38, 30.13], [-2.03, 5.41, 29.92], [-0.28, 2.46, 28.4], [0.74, 5.49, 28.19], [-0.81, 8.15, 27.36], [-2.22, 4.35, 26.16], [-0.7, 1.55, 25.45], [0.77, 6.6, 23.58], [-3.37, 2.17, 23.33], [-2.2, 6.67, 22.52], [-0.07, 2.64, 22.62], [-7.58, 5.18, 45.18], [-5.54, 3.02, 44.36], [-4.02, 7.65, 44.52], [-8.36, 2.79, 42.74], [-6.89, 7.35, 42.71], [-4.95, 4.82, 41.9], [-3.72, 8.52, 40.46], [-8.08, 3.64, 39.73], [-7.06, 6.67, 39.53], [-5.31, 3.72, 38.0], [-4.3, 6.75, 37.8], [-6.14, 9.41, 37.08], [-7.4, 5.64, 35.65], [-5.56, 2.98, 34.93], [-4.05, 7.5, 34.73], [-8.32, 2.89, 33.2], [-6.81, 7.41, 32.99], [-4.98, 4.75, 32.27], [-3.72, 8.52, 30.85], [-8.08, 3.64, 30.13], [-7.06, 6.67, 29.92], [-5.31, 3.72, 28.4], [-4.3, 6.75, 28.19], [-6.38, 9.41, 27.37], [-7.69, 5.65, 25.95], [-5.49, 3.0, 25.41], [-3.88, 7.57, 25.21], [-7.89, 2.7, 23.25], [-7.48, 6.55, 22.95], [-5.07, 4.92, 22.75]], "largest_force_eV_per_A": 0.16}, "notes_on_the_results": {"warnings": ["Alone, the slab of C has states deep in its gap, as a face that isn't fully reconstructed does. Its bare levels, the dipole and the work may therefore be far from a real surface's, and so may the line-up where the crystals hardly bond.", "The joined cell has next to no gap in r²SCAN, so the offsets depend on how the states there are filled.", "The joined cell has rearranged, moving an atom of Sr in Sr₂Ge by 1.6 Å, and another search could end elsewhere.", "Another arrangement ties with the reported one, so its values could have come first."], "why_null": "Values of bare_ionisation_energy_eV, bare_electron_affinity_eV, work_of_separation_J_per_m2, interface_dipole_eV, other_endings, valence_offset_eV, conduction_offset_eV and alignment that aren't known to be sound are left out."}, "run_times": ["structure search with the learned potential PET-MAD and D3 (294 atoms): 1,311 s on 16 vCPUs (AMD EPYC).", "r²SCAN+rVV10 potentials and edges of a bulk crystal in our DFT code, 2 runs (2 to 12 atoms): 7 s each on 16 vCPUs (AMD EPYC).", "HSE06 band edges of a bulk crystal in our DFT code, 2 runs (2 to 12 atoms): 4 to 15 s each on 16 vCPUs (AMD EPYC, Intel Xeon).", "r²SCAN+rVV10 relaxation of a slab in our DFT code, 4 runs (60 to 294 atoms): 44 to 2,410 s each on 16 vCPUs (AMD EPYC).", "r²SCAN+rVV10 single point of a slab in our DFT code, 3 runs (60 to 294 atoms): 45 to 244 s each on 16 vCPUs (AMD EPYC).", "structure search with the learned potential PET-MAD and D3 (294 atoms): 947 s on 16 vCPUs (Intel Xeon).", "r²SCAN+rVV10 single point of a slab in our DFT code, 2 runs (294 atoms): 150 to 171 s each on 16 vCPUs (AMD EPYC).", "r²SCAN+rVV10 single point of a slab in our DFT code, 4 runs (60 to 234 atoms): 79 to 159 s each on 8 vCPUs (AMD EPYC, Intel Xeon).", "potentials and band edges of a bulk crystal in our DFT code, in r²SCAN+rVV10, 2 runs (2 to 12 atoms): 4 to 6 s each on 16 vCPUs (AMD EPYC).", "r²SCAN+rVV10 relaxation of a slab in our DFT code, 3 runs (60 to 294 atoms): 60 to 756 s each on 16 vCPUs (AMD EPYC, Intel Xeon).", "HSE06 band edges of C, at listed points and over the zone, in our DFT code (2 atoms): 6 s on 16 vCPUs (AMD EPYC).", "HSE06 band edges of Sr₂Ge, at listed points and over the zone, in our DFT code (12 atoms): 17 s on 16 vCPUs (AMD EPYC)."]}